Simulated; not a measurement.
{"formula": "LaHfO2N", "space_group": "I2_12_12_1", "property": "Bader charges", "method": {"name": "r²SCAN, with Bader's analysis of the density", "program": "our DFT code", "known_error": "In our tests on over 100 crystals, our DFT code's and VASP's mean charges of an element differed by 0.01 e in the median, and by about 0.3 e at most, in perchlorates, where our DFT code's match a calculation with all the electrons."}, "notes": ["A Bader charge is not an oxidation state: in a salt it's usually smaller, and in an alloy it also counts how the atoms share the space.", "Our own script averages the atoms' charges, and gives any maximum of the density on a bond between two like atoms of a non-metal or metalloid to those atoms.", "The values leave out spin–orbit coupling.", "The remaining notes are on the crystal's structure and ground state.", "The gap in r²SCAN is typically 20 to 30% too narrow, by our tests."], "structure": {"cell": {"a": 5.856, "b": 5.864, "c": 8.102}, "sites": [["La", "4a", 0.2302, 0, 0.25], ["Hf", "4b", 0.25, 0.5156, 0], ["O", "4a", 0.6464, 0, 0.25], ["O", "4c", 0, 0.25, 0.055], ["N", "4c", 0, 0.25, 0.4389]], "relaxed_in": "r²SCAN", "starting_structure": "a guess, made by putting other elements into another crystal's structure, and relaxing or resizing it with learned potentials"}, "values": {"mean_charges_e": {"La": 2.05, "Hf": 2.55, "O": -1.41, "N": -1.78}, "mean_basin_volumes_Å3": {"La": 18.7, "Hf": 10.0, "O": 13.3, "N": 14.3}}, "ground_state": {"method": "r²SCAN", "program": "our DFT code", "energy_above_hull_meV_per_atom": 4, "magnetic_order": "none"}, "run_times": {"this_property": ["Our DFT code, r²SCAN single point with Bader charges (10 atoms, 300 k-points): 20 s on 4 vCPUs (AMD EPYC)."]}}